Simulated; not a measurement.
{"subject": "Diffusion of Cl along the coincidence interface of Cu(111) with two sheets of 2H-MoS2", "series": ["Solutes and the host's own atoms diffusing along the coincidence interface of Cu(111) with two sheets of 2H-MoS2, in which the moving element changes", "Diffusion of Cl along interfaces of Cu (fcc), in which the liner or cap changes"], "method": "Plane-wave PAW r²SCAN+rVV10, at a cutoff of 450 eV, with no spin–orbit coupling, zero-point energy, tunnelling or entropy. The periodic cell has 186 sites and one defect, 11.0 Å from its images. Its size is fixed, as are the atoms at its second interface, 12.5 Å away through the Cu and 11.8 Å on the other side. The sheets were kept from sliding as a whole. The perfect crystal's cell has 108 sites, and meshes that are about as dense. A learned potential proposed the defect's forms and the hops between them, some of several atoms at once, from 4.5 Å into the Cu, where heights are negative, to 1.0 Å beyond the interface. The guest wasn't tried on the sites of the MoS2 or inside that, where it may lie lower. An optimiser of ours then relaxed on r²SCAN+rVV10's forces the forms that might be lowest, and the forms and saddles of the lowest routes, aiming at 0.03 eV/Å, on 4 k-points and with a Gaussian smearing of 0.25 eV. Those runs had no spin. It passed by those of the host's hops that the potential, corrected by the case's DFT results, put about 0.3 eV or more under their route's top. Hops in which atoms pass from site to site in a ring round the cell were left out. Each relaxed hop was traced from end to end, in steps that move no atom by more than about 1 Å, so a short one may have no points but its ends and its top. No frequencies were calculated. Each energy is a single point on 24 k-points, with a search for lower electronic states, extrapolated from a smearing of 0.15 eV. There the program solves a few k-points and interpolates to the rest, and the search's trials take a coarser mesh. The other methods are such single points on r²SCAN+rVV10's deciding structures, on 24 k-points, scaled to their own volume of Cu: rev-vdW-DF2 (390 eV, lengths × 1.0138) and RPBE+D4 (390 eV, lengths × 0.998). Lengths, charges and moments are r²SCAN+rVV10's. A route is a chain of hops that carries Cl on without end, at least partly along the named direction, and its migration barrier is its highest point over that defect's lowest form. A guest and its vacancy or extra atom travel together, within about half the cell's width, so routes on which they part are left out. Each activation energy counts from the lowest state in its own cell, so where the interface binds the mover it can have a higher one than the crystal and still carry more. An activation energy adds the cost of forming that defect from the lowest state of Cl in the same cell, with the host's atoms taken from or given to the perfect crystal.", "known_errors": "In random cases without a gap, a second search, twice as hard and on another potential, changed the easiest direction's value by 0.03 eV on average (2% of the mean value), and by over 0.1 eV in 4 of 32, and the other direction's by 0.02 eV on average (1% of the mean value), and by over 0.1 eV in 3 of 32. In tests, mostly of metals' grain boundaries, a new search in a cell of about twice the area changed the easiest direction's value by 0.15 eV on average (8% of the mean value), and by over 0.1 eV in 7 of 12, and the other direction's by 0.13 eV on average (6% of the mean value), and by over 0.1 eV in 3 of 11. One ordered boundary or interface at 0 K isn't a real one, which is more disordered and has many routes.", "lab_check": "This sort missed its lab check, of activation energies along wires' interfaces. Differences between liners or caps were off by 0.39 eV, or 128% of their measured size. Real liners and caps are often amorphous, and ours are crystals.", "clean_interface": {"method": "r²SCAN+rVV10", "surface_cells_of_wire_and_partner": [19, 12], "angle_between_their_shortest_lattice_vectors_deg": 6.6, "wire_strain_percent": 0, "partner_principal_strains_percent": [-0.2, -0.2], "wire_thickness_A": 12.5, "partner_thickness_A": 11.7, "wire_atoms_in_a_full_layer": 19, "wire_atoms_added_at_the_interface": 0, "wires_outer_layers": [{"atoms": 19, "spacing_from_the_partners_first_layer_A": 2.32}], "pairs_across_the_interface": {"Cu-Mo": {"shortest_A": 3.98}, "Cu-S": {"shortest_A": 2.3, "within_2.84_A": {"pairs_per_nm2": 17.3, "mean_A": 2.55}}}, "work_of_separation_J_m2": 1.04, "work_of_parting_one_layer_within_the_wire_J_m2": 3.53, "found_by": "learned potentials' searches over translations and the number of the wire's atoms, with the lowest forms relaxed in r²SCAN+rVV10. The orientation and termination were chosen, and the interface was kept sharp."}, "in_the_perfect_crystal": [{"defect": "Cl on a site", "searched": {"PET-MAD": {"starts": 5, "forms": 1}, "r²SCAN+rVV10": {"forms": 1}}, "forms": [{"form": "A", "Cl": {"neighbours_A": {"Cu": [2.59, 2.59, 2.59, 2.59, 2.6, 2.6, 2.6, 2.6, 2.6, 2.6, 2.6, 2.6]}, "next_atom_beyond_those_A": 3.57, "Voronoi_volume_A3": 12.4, "from_the_nearest_Cu_site_A": 0.01, "Bader_charge_e": -0.6}, "over_the_lowest_form_eV": {"r²SCAN+rVV10": 0.0}}], "lowest_form_over_the_lowest_state_of_Cl_here_eV": {"r²SCAN+rVV10": 0.0, "rev-vdW-DF2": 0.0, "RPBE+D4": 0.0}}, {"defect": "Cl in place of Cu, with one Cu vacancy", "searched": {"PET-MAD": {"starts": 20, "forms": 5, "paths": 19}, "r²SCAN+rVV10": {"forms": 2, "paths": 1, "further_tops_looked_at": 3}}, "forms": [{"form": "A", "Cl": {"neighbours_A": {"Cu": [2.32, 2.32, 2.33, 2.33]}, "next_atom_beyond_those_A": 2.76, "Voronoi_volume_A3": 14.8, "from_the_nearest_Cu_site_A": 1.08, "Bader_charge_e": -0.59}, "emptiest_Cu_site_before_it_was_emptied": {"neighbours_A": {"Cu": [2.52, 2.52, 2.52, 2.52, 2.52, 2.52, 2.52, 2.52, 2.52, 2.52, 2.52, 2.52]}, "next_atom_beyond_those_A": 3.56, "Voronoi_volume_A3": 11.3}, "nearest_atom_to_that_site_now_A": 1.44, "Cl_to_that_A": 1.44, "over_the_lowest_form_eV": {"r²SCAN+rVV10": 0.0}}, {"form": "B", "Cl": {"neighbours_A": {"Cu": [2.57, 2.58, 2.58, 2.58, 2.59, 2.59, 2.59, 2.6, 2.6, 2.6, 2.65, 2.65]}, "next_atom_beyond_those_A": 3.56, "Voronoi_volume_A3": 12.4, "from_the_nearest_Cu_site_A": 0.03, "Bader_charge_e": -0.6}, "emptiest_Cu_site_before_it_was_emptied": {"neighbours_A": {"Cu": [2.52, 2.52, 2.52, 2.52, 2.52, 2.52, 2.52, 2.52, 2.52, 2.52, 2.52, 2.52]}, "next_atom_beyond_those_A": 3.56, "Voronoi_volume_A3": 11.3}, "nearest_atom_to_that_site_now_A": 2.41, "Cl_to_that_A": 4.39, "over_the_lowest_form_eV": {"r²SCAN+rVV10": 0.86}}], "lowest_form_over_the_lowest_state_of_Cl_here_eV": {"r²SCAN+rVV10": 0.39, "rev-vdW-DF2": 0.36, "RPBE+D4": 0.91}, "main_hops": [{"hop": 1, "between_forms": ["A", "B"], "atoms_that_move_A": [["Cu", 2.43], ["Cl", 1.11]], "Cl_at_the_top": {"neighbours_A": {"Cu": [2.37, 2.39, 2.41, 2.5, 2.58, 2.68, 2.77, 2.79, 2.82, 2.83, 2.9]}, "next_atom_beyond_those_A": 3.0, "Voronoi_volume_A3": 13.1, "Bader_charge_e": -0.6}, "top_over_its_two_ends_eV": {"r²SCAN+rVV10": [1.18, 0.32]}, "top_over_the_lowest_form_eV": {"r²SCAN+rVV10": 1.18}}], "lowest_route_in_any_direction": {"hops_in_a_repeat": 7, "repeat_A": 2.52, "highest_hop": 1, "migration_barrier_eV": {"r²SCAN+rVV10": 1.18, "rev-vdW-DF2": 1.03, "RPBE+D4": 1.14}}}, {"defect": "Cl as an interstitial, or on a site beside an interstitial Cu atom", "not_calculated": "The learned potential put this defect's forms, and any routes that it found, over 1 eV above another's."}], "at_the_interface": [{"defect": "Cl on a site", "searched": {"PET-MAD": {"starts": 30, "forms": 14}, "r²SCAN+rVV10": {"forms": 4}}, "forms": [{"form": "A", "Cl": {"height_A": -1.21, "neighbours_A": {"Cu": [2.56, 2.56, 2.56, 2.56, 2.56, 2.57, 2.59, 2.59, 2.6]}, "next_atom_beyond_those_A": 3.05, "Voronoi_volume_A3": 13.8, "from_the_nearest_Cu_site_A": 0.08, "Bader_charge_e": -0.6}, "over_the_lowest_form_eV": {"r²SCAN+rVV10": 0.0}}, {"form": "B", "Cl": {"height_A": -1.17, "neighbours_A": {"Cu": [2.5, 2.5, 2.51, 2.52, 2.55, 2.61, 2.66, 2.68, 2.73], "S": [2.92, 2.97]}, "next_atom_beyond_those_A": 3.51, "Voronoi_volume_A3": 14.0, "from_the_nearest_Cu_site_A": 0.13, "Bader_charge_e": -0.6}, "over_the_lowest_form_eV": {"r²SCAN+rVV10": 0.06}}], "lowest_form_over_the_lowest_state_of_Cl_here_eV": {"r²SCAN+rVV10": 0.12, "rev-vdW-DF2": 0.04, "RPBE+D4": 0.0}}, {"defect": "Cl in place of Cu, with one Cu vacancy", "searched": {"PET-MAD": {"starts": 292, "forms": 207, "paths": 182}, "r²SCAN+rVV10": {"forms": 18, "paths": 11, "further_tops_looked_at": 3}}, "forms": [{"form": "A", "Cl": {"height_A": -1.23, "neighbours_A": {"Cu": [2.26, 2.36, 2.43, 2.48]}, "next_atom_beyond_those_A": 2.73, "Voronoi_volume_A3": 16.2, "from_the_nearest_Cu_site_A": 0.66, "Bader_charge_e": -0.59}, "emptiest_Cu_site_before_it_was_emptied": {"height_A": -1.28, "neighbours_A": {"Cu": [2.46, 2.46, 2.46, 2.48, 2.48, 2.48, 2.5, 2.5, 2.5]}, "next_atom_beyond_those_A": 3.04, "Voronoi_volume_A3": 12.6}, "nearest_atom_to_that_site_now_A": 1.9, "Cl_to_that_A": 1.9, "over_the_lowest_form_eV": {"r²SCAN+rVV10": 0.0}}, {"form": "B", "Cl": {"height_A": -1.26, "neighbours_A": {"Cu": [2.29, 2.32, 2.38, 2.54]}, "next_atom_beyond_those_A": 2.82, "Voronoi_volume_A3": 16.1, "from_the_nearest_Cu_site_A": 0.7, "Bader_charge_e": -0.59}, "emptiest_Cu_site_before_it_was_emptied": {"height_A": -1.23, "neighbours_A": {"Cu": [2.44, 2.46, 2.46, 2.48, 2.49, 2.5, 2.53, 2.53, 2.54], "S": [2.81, 2.95]}, "next_atom_beyond_those_A": 3.48, "Voronoi_volume_A3": 12.6}, "nearest_atom_to_that_site_now_A": 1.82, "Cl_to_that_A": 1.82, "over_the_lowest_form_eV": {"r²SCAN+rVV10": 0.04}}, {"form": "C", "Cl": {"height_A": -1.25, "neighbours_A": {"Cu": [2.28, 2.32, 2.37]}, "next_atom_beyond_those_A": 2.62, "Voronoi_volume_A3": 16.2, "from_the_nearest_Cu_site_A": 0.7, "Bader_charge_e": -0.59}, "emptiest_Cu_site_before_it_was_emptied": {"height_A": -1.21, "neighbours_A": {"Cu": [2.45, 2.47, 2.47, 2.48, 2.48, 2.52, 2.52, 2.52, 2.53]}, "next_atom_beyond_those_A": 2.79, "Voronoi_volume_A3": 12.6}, "nearest_atom_to_that_site_now_A": 1.83, "Cl_to_that_A": 1.83, "over_the_lowest_form_eV": {"r²SCAN+rVV10": 0.05}}, {"form": "D", "Cl": {"height_A": -1.16, "neighbours_A": {"Cu": [2.23, 2.3, 2.35]}, "next_atom_beyond_those_A": 2.8, "Voronoi_volume_A3": 16.7, "from_the_nearest_Cu_site_A": 1.25, "Bader_charge_e": -0.57}, "emptiest_Cu_site_before_it_was_emptied": {"height_A": -1.23, "neighbours_A": {"Cu": [2.44, 2.46, 2.46, 2.48, 2.49, 2.5, 2.53, 2.53, 2.54], "S": [2.81, 2.95]}, "next_atom_beyond_those_A": 3.48, "Voronoi_volume_A3": 12.6}, "nearest_atom_to_that_site_now_A": 1.28, "Cl_to_that_A": 1.28, "over_the_lowest_form_eV": {"r²SCAN+rVV10": 0.07}}, {"form": "E", "Cl": {"height_A": -1.21, "neighbours_A": {"Cu": [2.34, 2.4, 2.41, 2.63, 2.8, 2.82, 2.91, 2.92], "S": [2.82]}, "next_atom_beyond_those_A": 3.15, "Voronoi_volume_A3": 15.8, "from_the_nearest_Cu_site_A": 0.51, "Bader_charge_e": -0.58}, "emptiest_Cu_site_before_it_was_emptied": {"height_A": -1.1, "neighbours_A": {"S": [2.38], "Cu": [2.46, 2.51, 2.52, 2.52, 2.53, 2.54, 2.54, 2.56, 2.57]}, "next_atom_beyond_those_A": 3.35, "Voronoi_volume_A3": 12.5}, "nearest_atom_to_that_site_now_A": 1.95, "Cl_to_that_A": 1.95, "over_the_lowest_form_eV": {"r²SCAN+rVV10": 0.42}}], "lowest_form_over_the_lowest_state_of_Cl_here_eV": {"r²SCAN+rVV10": 0.0, "rev-vdW-DF2": 0.0, "RPBE+D4": 0.25}, "main_hops": [{"hop": 1, "between_forms": ["D", "E"], "atoms_that_move_A": [["Cu", 2.78], ["Cl", 1.1]], "Cl_at_the_top": {"height_A": -1.23, "neighbours_A": {"Cu": [2.3, 2.43, 2.48, 2.58, 2.58, 2.6, 2.72, 2.72], "S": [2.93]}, "next_atom_beyond_those_A": 3.06, "Voronoi_volume_A3": 14.1, "Bader_charge_e": -0.61}, "top_over_its_two_ends_eV": {"r²SCAN+rVV10": [0.95, 0.6]}, "top_over_the_lowest_form_eV": {"r²SCAN+rVV10": 1.02}}, {"hop": 2, "between_forms": ["one that isn't listed", "D"], "atoms_that_move_A": [["Cu", 2.86]], "Cu_at_the_top": {"height_A": -1.05, "neighbours_A": {"Cl": [2.25], "Cu": [2.28, 2.37], "S": [2.39]}, "next_atom_beyond_those_A": 2.89, "Voronoi_volume_A3": 16.2, "Bader_charge_e": 0.34}, "top_over_the_lowest_form_eV": {"r²SCAN+rVV10": 1.03}}, {"hop": 3, "between_forms": ["one that isn't listed", "one that isn't listed"], "atoms_that_move_A": [["Cu", 2.82]], "Cu_at_the_top": {"height_A": -1.22, "neighbours_A": {"Cl": [2.24], "Cu": [2.25, 2.37, 2.6, 2.61], "S": [2.74]}, "next_atom_beyond_those_A": 3.04, "Voronoi_volume_A3": 15.9, "Bader_charge_e": 0.28}, "top_over_the_lowest_form_eV": {"r²SCAN+rVV10": 1.1}}, {"hop": 4, "between_forms": ["E", "C"], "atoms_that_move_A": [["Cu", 2.65]], "Cu_at_the_top": {"height_A": -1.06, "neighbours_A": {"Cl": [2.27], "Cu": [2.34, 2.36], "S": [2.45]}, "next_atom_beyond_those_A": 2.82, "Voronoi_volume_A3": 16.2, "Bader_charge_e": 0.29}, "top_over_its_two_ends_eV": {"r²SCAN+rVV10": [0.72, 1.09]}, "top_over_the_lowest_form_eV": {"r²SCAN+rVV10": 1.14}}], "lowest_route_along_[-101]": {"hops_in_a_repeat": 17, "repeat_A": {"[-101]": 8.81, "[1-21]": 6.54}, "highest_hop": 4, "migration_barrier_eV": {"r²SCAN+rVV10": 1.14, "rev-vdW-DF2": 1.0, "RPBE+D4": 1.15}}, "lowest_route_along_[1-21]": {"hops_in_a_repeat": 17, "repeat_A": {"[-101]": 8.81, "[1-21]": 6.54}, "highest_hop": 4, "migration_barrier_eV": {"r²SCAN+rVV10": 1.14, "rev-vdW-DF2": 1.0, "RPBE+D4": 1.15}}}, {"defect": "Cl as an interstitial, or on a site beside an interstitial Cu atom", "not_calculated": "The learned potential put this defect's forms, and any routes that it found, over 1 eV above another's."}], "result": {"in the perfect crystal": {"carried_in_r²SCAN+rVV10_by": "Cl in place of Cu, with one Cu vacancy", "activation_energy_eV": {"r²SCAN+rVV10": 1.57, "rev-vdW-DF2": 1.38, "RPBE+D4": 2.05}}, "along [-101]": {"carried_in_r²SCAN+rVV10_by": "Cl in place of Cu, with one Cu vacancy", "activation_energy_eV": {"r²SCAN+rVV10": 1.14, "rev-vdW-DF2": 1.0, "RPBE+D4": 1.4}}, "along [1-21]": {"carried_in_r²SCAN+rVV10_by": "Cl in place of Cu, with one Cu vacancy", "activation_energy_eV": {"r²SCAN+rVV10": 1.14, "rev-vdW-DF2": 1.0, "RPBE+D4": 1.4}}, "segregation_energy_eV_negative_if_bound": {"r²SCAN+rVV10": -1.54, "rev-vdW-DF2": -1.32, "RPBE+D4": -1.43}, "easiest_top_over_the_lowest_state_in_the_perfect_crystal_eV": {"r²SCAN+rVV10": -0.4, "rev-vdW-DF2": -0.31, "RPBE+D4": -0.03}, "easiest_direction_less_the_perfect_crystal_eV": {"r²SCAN+rVV10": -0.42, "rev-vdW-DF2": -0.38, "RPBE+D4": -0.65}, "agreement": "The methods agree on the sign. In r²SCAN+rVV10, rev-vdW-DF2 and RPBE+D4 the activation energy is lower along the interface. They span 0.27 eV, or 42% of the largest.", "with_the_segregation_energy_counted": {"about": "That difference plus the segregation energy is the change in the activation energy of the flux of Cl, while it's dilute and in equilibrium with the perfect crystal. A strongly bound one soon fills its sites, and then gains less.", "easiest_direction_less_the_perfect_crystal_eV": {"r²SCAN+rVV10": -1.97, "rev-vdW-DF2": -1.7, "RPBE+D4": -2.08}, "agreement": "The methods agree on the sign. In r²SCAN+rVV10, rev-vdW-DF2 and RPBE+D4 that flux has a lower activation energy along the interface. They span 0.38 eV, or 18% of the largest."}, "log10_rates": {"about": "The common logarithm of (kT/h) exp(−E/kT), per second, with that activation energy as E. The prefactor is assumed, and entropies and correlation are left out, so it may be off by a few powers of ten.", "at_100_C": {"easiest direction": {"r²SCAN+rVV10": -2.5, "rev-vdW-DF2": -0.6, "RPBE+D4": -6.0, "spread": 5.4}, "perfect crystal": {"r²SCAN+rVV10": -8.3, "rev-vdW-DF2": -5.7, "RPBE+D4": -14.8, "spread": 9.1}}, "at_400_C": {"easiest direction": {"r²SCAN+rVV10": 4.6, "rev-vdW-DF2": 5.7, "RPBE+D4": 2.7, "spread": 3.0}, "perfect crystal": {"r²SCAN+rVV10": 1.4, "rev-vdW-DF2": 2.8, "RPBE+D4": -2.2, "spread": 5.0}}}}, "structures": {"of": "Cl in place of Cu, with one Cu vacancy, at the interface, relaxed in r²SCAN+rVV10", "cell_A": [[-10.0695, 4.3602, 0.0], [1.2587, -10.9005, 0.0], [0.0, 0.0, 24.2559]], "interface_at_z_A": 12.13, "symbols": "S S S S S S S S S S S S Cu Cu Cu Cu Cu Cu Cu Cu Cu Cu Cu Cu Cu Cu Cu Cu Cu Cu Cu S S S S S S S S S S S S Mo Mo Mo Mo Mo Mo Mo Mo Mo Mo Mo Mo S S S S S S S S S S S S S S S S S S S S S S S S Mo Mo Mo Mo Mo Mo Mo Mo Mo Mo Mo Mo Cu Cu Cu Cu Cu Cu Cu Cu Cu Cu Cu Cu Cu Cu Cu Cu Cu Cu Cu Cu Cu Cu Cu Cu Cu Cu Cu Cu Cu Cu Cu Cu Cu Cu Cu Cu Cu Cu Cu Cu Cu Cu Cu Cu Cu Cu Cu Cu Cu Cu Cu Cu Cu Cu Cu Cu Cu Cu Cu Cu Cu Cu Cu Cu Cu Cu Cu Cu Cu Cu Cu Cu Cu Cu Cu Cu Cu Cu Cu Cu Cu Cu Cu Cu Cu Cu Cu Cu Cu Cu Cu Cu Cu Cl", "lowest_form_A": [[8.03, 0.02, 22.65], [7.43, 5.4, 22.65], [6.18, 2.54, 22.6], [4.92, -0.33, 22.66], [6.81, -2.91, 22.71], [4.33, 5.06, 22.66], [3.08, 2.19, 22.65], [2.4, 7.62, 22.72], [1.15, 4.72, 22.71], [-0.12, 1.81, 22.71], [1.77, -0.74, 22.71], [-0.78, 7.24, 22.66], [6.22, -1.84, 0.75], [4.94, 0.29, 0.67], [3.61, 2.48, 0.67], [9.93, -3.97, 0.81], [8.74, -1.82, 0.81], [7.51, 0.34, 0.67], [6.18, 2.54, 0.63], [4.85, 4.73, 0.67], [3.63, 6.9, 0.78], [2.38, 0.31, 0.76], [1.13, 2.5, 0.81], [-0.06, 4.72, 0.76], [8.74, 2.59, 0.67], [7.41, 4.79, 0.67], [6.15, 6.94, 0.76], [2.37, 4.69, 0.75], [1.16, 6.92, 0.78], [-0.12, 9.12, 0.75], [2.41, 9.05, 0.78], [8.26, -1.8, 13.25], [7.63, 3.6, 13.36], [6.39, 0.77, 13.34], [5.15, -2.17, 13.26], [5.79, 6.14, 13.29], [4.54, 3.28, 13.34], [3.27, 0.43, 13.29], [2.63, 5.81, 13.23], [1.38, 2.93, 13.24], [0.11, -0.04, 13.23], [0.64, 8.28, 13.33], [-0.58, 5.46, 13.31], [8.06, -0.01, 14.9], [7.45, 5.45, 14.89], [6.18, 2.55, 14.95], [4.93, -0.35, 14.87], [6.82, -2.91, 14.84], [4.29, 5.09, 14.87], [3.03, 2.2, 14.88], [2.4, 7.62, 14.83], [1.14, 4.73, 14.84], [-0.11, 1.81, 14.83], [1.78, -0.73, 14.84], [-0.77, 7.24, 14.93], [8.29, -1.85, 16.41], [7.65, 3.65, 16.49], [6.38, 0.7, 16.47], [5.13, -2.19, 16.4], [5.76, 6.19, 16.43], [4.47, 3.29, 16.46], [3.24, 0.36, 16.42], [2.6, 5.83, 16.4], [1.33, 2.91, 16.4], [0.13, 0.02, 16.4], [0.75, 8.36, 16.42], [-0.52, 5.42, 16.45], [8.08, -0.02, 19.52], [7.45, 5.47, 19.52], [6.18, 2.54, 19.47], [4.9, -0.39, 19.52], [6.8, -2.9, 19.55], [4.29, 5.11, 19.52], [3.01, 2.17, 19.52], [2.4, 7.62, 19.56], [1.16, 4.71, 19.55], [-0.11, 1.81, 19.56], [1.76, -0.74, 19.55], [-0.72, 7.25, 19.52], [8.27, -1.82, 21.11], [7.65, 3.62, 21.04], [6.38, 0.72, 21.04], [5.12, -2.18, 21.11], [5.76, 6.17, 21.09], [4.51, 3.27, 21.04], [3.24, 0.36, 21.09], [2.62, 5.81, 21.11], [1.36, 2.9, 21.11], [0.1, -0.01, 21.11], [0.72, 8.34, 21.11], [-0.53, 5.44, 21.09], [7.45, -2.53, 2.81], [6.21, -0.34, 2.73], [4.93, 1.82, 2.69], [1.14, -0.35, 2.81], [-0.11, 1.82, 2.85], [8.71, -0.34, 2.78], [7.45, 1.84, 2.7], [6.17, 4.0, 2.7], [4.92, 6.17, 2.77], [3.68, -0.35, 2.76], [2.42, 1.81, 2.78], [1.15, 3.99, 2.81], [-0.12, 6.19, 2.76], [8.68, 4.02, 2.74], [7.42, 6.19, 2.79], [3.67, 3.98, 2.74], [2.4, 6.17, 2.79], [1.14, 8.38, 2.79], [3.68, 8.37, 2.78], [4.94, -1.06, 4.8], [3.69, 1.12, 4.81], [2.42, 3.28, 4.83], [8.69, -3.26, 4.85], [7.45, -1.05, 4.82], [6.19, 1.12, 4.79], [4.94, 3.28, 4.8], [3.68, 5.45, 4.81], [2.41, 7.65, 4.81], [1.16, 1.11, 4.85], [-0.11, 3.3, 4.86], [8.7, 1.13, 4.81], [7.44, 3.29, 4.8], [6.18, 5.45, 4.82], [4.93, 7.64, 4.82], [1.15, 5.47, 4.83], [-0.12, 7.65, 4.81], [8.69, 5.46, 4.83], [1.16, 9.84, 4.82], [6.2, -1.77, 6.85], [4.95, 0.41, 6.88], [3.69, 2.57, 6.9], [9.95, -3.97, 6.87], [8.7, -1.78, 6.89], [7.45, 0.42, 6.88], [6.2, 2.57, 6.91], [4.94, 4.73, 6.9], [3.68, 6.92, 6.85], [2.42, 0.4, 6.87], [1.17, 2.58, 6.89], [-0.1, 4.77, 6.88], [8.7, 2.58, 6.89], [7.44, 4.74, 6.9], [6.18, 6.92, 6.89], [2.43, 4.74, 6.86], [1.16, 6.93, 6.85], [-0.12, 9.11, 6.86], [2.43, 9.11, 6.84], [7.44, -2.5, 8.91], [6.23, -0.32, 8.94], [4.95, 1.85, 9.01], [1.13, -0.31, 8.88], [-0.1, 1.86, 8.9], [8.73, -0.29, 8.93], [7.47, 1.88, 9.0], [6.18, 4.02, 9.01], [4.92, 6.2, 8.94], [3.71, -0.31, 8.87], [2.44, 1.85, 8.94], [1.18, 4.06, 8.9], [-0.09, 6.25, 8.94], [8.71, 4.06, 8.97], [7.43, 6.2, 8.94], [3.67, 4.03, 8.97], [2.43, 6.24, 8.9], [1.16, 8.37, 8.83], [3.71, 8.38, 8.86], [8.71, -3.2, 10.92], [7.56, -1.06, 10.97], [6.27, 1.12, 11.05], [1.14, 1.15, 10.91], [-0.06, 3.33, 10.91], [8.8, 1.17, 11.03], [7.47, 3.37, 11.07], [6.12, 5.53, 11.03], [5.16, -1.07, 10.98], [3.69, 1.1, 11.03], [2.38, 3.29, 10.98], [1.19, 5.53, 10.91], [-0.08, 7.71, 11.0], [8.66, 5.57, 10.98], [4.9, 3.3, 11.06], [3.6, 5.52, 10.98], [4.92, 7.66, 10.9], [1.68, 9.38, 10.89]], "top_of_the_easiest_route_A": [[8.03, 0.02, 22.65], [7.43, 5.4, 22.65], [6.18, 2.54, 22.6], [4.92, -0.33, 22.66], [6.81, -2.91, 22.71], [4.33, 5.06, 22.66], [3.08, 2.19, 22.65], [2.4, 7.62, 22.72], [1.15, 4.72, 22.71], [-0.12, 1.81, 22.71], [1.77, -0.74, 22.71], [-0.78, 7.24, 22.66], [6.22, -1.84, 0.75], [4.94, 0.29, 0.67], [3.61, 2.48, 0.67], [9.93, -3.97, 0.81], [8.74, -1.82, 0.81], [7.51, 0.34, 0.67], [6.18, 2.54, 0.63], [4.85, 4.73, 0.67], [3.63, 6.9, 0.78], [2.38, 0.31, 0.76], [1.13, 2.5, 0.81], [-0.06, 4.72, 0.76], [8.74, 2.59, 0.67], [7.41, 4.79, 0.67], [6.15, 6.94, 0.76], [2.37, 4.69, 0.75], [1.16, 6.92, 0.78], [-0.12, 9.12, 0.75], [2.41, 9.05, 0.78], [8.26, -1.8, 13.28], [7.64, 3.58, 13.37], [6.38, 0.76, 13.35], [5.15, -2.16, 13.31], [5.79, 6.13, 13.29], [4.54, 3.25, 13.34], [3.22, 0.45, 13.36], [2.62, 5.8, 13.28], [1.36, 2.92, 13.26], [0.1, -0.06, 13.25], [0.66, 8.28, 13.35], [-0.57, 5.44, 13.34], [8.06, -0.01, 14.92], [7.45, 5.44, 14.89], [6.18, 2.53, 14.96], [4.92, -0.35, 14.9], [6.82, -2.92, 14.86], [4.3, 5.08, 14.88], [3.03, 2.21, 14.92], [2.41, 7.62, 14.87], [1.14, 4.71, 14.88], [-0.11, 1.8, 14.85], [1.77, -0.74, 14.88], [-0.76, 7.24, 14.94], [8.29, -1.85, 16.43], [7.65, 3.64, 16.5], [6.38, 0.7, 16.49], [5.14, -2.19, 16.43], [5.77, 6.18, 16.43], [4.49, 3.29, 16.48], [3.23, 0.37, 16.45], [2.62, 5.81, 16.43], [1.32, 2.9, 16.44], [0.11, 0.0, 16.42], [0.75, 8.35, 16.45], [-0.52, 5.41, 16.48], [8.09, -0.03, 19.52], [7.45, 5.46, 19.52], [6.18, 2.54, 19.48], [4.9, -0.39, 19.52], [6.81, -2.9, 19.55], [4.29, 5.11, 19.52], [3.02, 2.17, 19.52], [2.41, 7.62, 19.56], [1.16, 4.71, 19.55], [-0.11, 1.81, 19.57], [1.77, -0.74, 19.55], [-0.71, 7.25, 19.52], [8.28, -1.82, 21.11], [7.65, 3.62, 21.04], [6.38, 0.72, 21.04], [5.13, -2.18, 21.11], [5.77, 6.17, 21.09], [4.51, 3.27, 21.04], [3.24, 0.36, 21.09], [2.62, 5.81, 21.11], [1.36, 2.9, 21.12], [0.1, -0.01, 21.12], [0.73, 8.34, 21.11], [-0.53, 5.44, 21.09], [7.48, -2.54, 2.81], [6.24, -0.36, 2.74], [4.96, 1.8, 2.69], [1.16, -0.37, 2.81], [-0.08, 1.81, 2.85], [8.74, -0.35, 2.79], [7.47, 1.82, 2.7], [6.2, 3.99, 2.69], [4.95, 6.16, 2.76], [3.71, -0.37, 2.76], [2.44, 1.79, 2.78], [1.18, 3.98, 2.81], [-0.09, 6.18, 2.77], [8.7, 4.0, 2.74], [7.45, 6.18, 2.79], [3.7, 3.96, 2.73], [2.43, 6.15, 2.78], [1.16, 8.36, 2.79], [3.71, 8.35, 2.78], [5.0, -1.09, 4.81], [3.75, 1.07, 4.81], [2.48, 3.24, 4.81], [8.76, -3.28, 4.86], [7.51, -1.08, 4.83], [6.25, 1.09, 4.81], [5.0, 3.24, 4.78], [3.73, 5.42, 4.79], [2.47, 7.62, 4.8], [1.22, 1.07, 4.85], [-0.05, 3.28, 4.85], [8.75, 1.1, 4.82], [7.49, 3.26, 4.8], [6.24, 5.42, 4.81], [4.99, 7.62, 4.81], [1.2, 5.44, 4.82], [-0.07, 7.63, 4.82], [8.75, 5.43, 4.84], [1.21, 9.8, 4.82], [6.3, -1.82, 6.86], [5.04, 0.35, 6.89], [3.78, 2.51, 6.86], [10.04, -4.01, 6.89], [8.8, -1.81, 6.9], [7.54, 0.37, 6.91], [6.28, 2.52, 6.92], [5.02, 4.68, 6.86], [3.77, 6.88, 6.82], [2.51, 0.34, 6.87], [1.24, 2.53, 6.86], [-0.02, 4.73, 6.88], [8.77, 2.54, 6.91], [7.52, 4.69, 6.91], [6.28, 6.88, 6.88], [2.51, 4.69, 6.84], [1.23, 6.88, 6.83], [-0.04, 9.07, 6.88], [2.52, 9.07, 6.84], [7.6, -2.56, 8.91], [6.34, -0.39, 8.97], [5.04, 1.76, 9.04], [1.25, -0.33, 8.92], [0.05, 1.8, 8.95], [8.86, -0.36, 8.97], [7.57, 1.81, 9.02], [6.28, 3.94, 9.01], [5.05, 6.12, 8.88], [3.81, -0.36, 8.88], [2.53, 1.82, 8.87], [1.27, 4.0, 8.88], [0.0, 6.2, 8.95], [8.82, 4.01, 9.0], [7.56, 6.14, 8.96], [3.8, 3.95, 8.9], [2.54, 6.14, 8.83], [1.26, 8.31, 8.83], [3.84, 8.32, 8.84], [8.91, -3.3, 10.93], [7.73, -1.17, 11.01], [6.4, 1.02, 11.07], [2.53, 0.97, 11.07], [0.14, 3.2, 10.96], [8.94, 1.07, 11.06], [7.59, 3.28, 11.08], [6.29, 5.42, 11.02], [5.32, -1.23, 11.02], [2.54, 3.3, 10.89], [1.32, 5.46, 10.9], [0.05, 7.64, 11.02], [8.82, 5.51, 11.02], [5.0, 3.19, 11.06], [3.8, 5.4, 10.9], [2.64, 7.48, 10.83], [5.13, 7.53, 10.86], [1.72, 9.65, 11.0]]}, "run_times": ["r²SCAN+rVV10 stresses of the perfect crystal, for its lattice, in the DFT code (1 atoms): 5 s on 16 vCPUs (AMD EPYC).", "search for forms and paths on the learned potential PET-MAD, 14 runs (107 to 186 atoms): 2 to 2,461 s each on 8 vCPUs (AMD EPYC, Intel Xeon).", "search for forms and paths on the learned potential PET-MAD, 2 runs (185 to 187 atoms): 2,271 to 8,606 s each on 16 vCPUs (AMD EPYC, Intel Xeon).", "force constants on the learned potential PET-MAD, from which DFT's optimiser starts, 9 runs (185 to 186 atoms): 84 to 571 s each on 8 vCPUs (AMD EPYC, Intel Xeon).", "r²SCAN+rVV10 relaxations of forms, paths and saddles in the DFT code, 10 runs (185 to 186 atoms): 38 to 201 s each on one H100.", "r²SCAN+rVV10 single point, with a search for lower electronic states, in the DFT code, 15 runs (107 to 186 atoms): 33 to 61 s each on one H100.", "rev-vdW-DF2 stresses of the perfect crystal, for its lattice, in the DFT code (1 atoms): 6 s on 16 vCPUs (AMD EPYC).", "rev-vdW-DF2 single point, with a search for lower electronic states, in the DFT code, 7 runs (185 to 186 atoms): 31 to 41 s each on one H100.", "RPBE+D4 stresses of the perfect crystal, for its lattice, in the DFT code (1 atoms): 6 s on 16 vCPUs (AMD EPYC).", "RPBE+D4 single point, with a search for lower electronic states, in the DFT code, 7 runs (185 to 186 atoms): 29 to 37 s each on one H100.", "r²SCAN+rVV10 single point, with a search for lower electronic states, in the DFT code, 2 runs (108 to 186 atoms): 34 to 58 s each on one H200.", "r²SCAN+rVV10 relaxations of forms, paths and saddles in the DFT code, 5 runs (107 to 108 atoms): 152 to 454 s each on 8 vCPUs (AMD EPYC 9755, Intel Xeon 6975P-C).", "rev-vdW-DF2 single point, with a search for lower electronic states, in the DFT code, 4 runs (107 to 108 atoms): 473 to 746 s each on 8 vCPUs (AMD EPYC, AMD EPYC 9755).", "RPBE+D4 single point, with a search for lower electronic states, in the DFT code, 4 runs (107 to 108 atoms): 356 to 677 s each on 8 vCPUs (AMD EPYC, AMD EPYC 9755)."]}